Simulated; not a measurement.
{"film": "amorphous InGaZnO₄ (cooled at 270 K/ps)", "defect": "one added Cl", "series": "Added Cl atoms in amorphous InGaZnO₄ (cooled at 270 K/ps), from site to site", "method": "Plane-wave PAW DFT in our DFT code, at the one k-point (¼, ¼, ¼) and at the film's own fixed lattice. r²SCAN found the structures, with the middle of a smooth cutoff at 330 eV in the searches and then at 540 eV. HSE06, DD-PBE0 and HISS are single points at those structures, at 510 eV. DD-PBE0 has 1/ε∞ = 0.279 of exact exchange, by the film's calculated ε∞, and HISS is a double range-separated hybrid. An even number of electrons was relaxed without spin, and then tested for a lower magnetic state in r²SCAN, but not in the hybrids. \"HSE06, relaxed\" is no single point, but has each structure converged again in HSE06. At each charge DFT relaxed starting structures about the site. Where a first round of those gave a form of the wanted sort, with an even number of electrons, a learned potential proposed more. The lowest form of that sort was taken, which needn't be the lowest in the cell. Where hops were searched, it then settled, step by step, into any lower minimum that it reaches with its charge kept, either over less than 0.2 eV or, if that minimum is no hop away, by a way no higher than its lowest hop. The film wasn't annealed about it. Only the ion Cl⁻ was searched, between the film's atoms or in the place of an O that it pushes out. The first starts lay within about 3.5 Å of the chosen O, and were followed wherever they relaxed to. A hop moves the defect by over 1.5 Å, or changes which anions are bonded to each other. It keeps its charge all the way, and in r²SCAN has a barrier back of at least 0.15 eV. Ways on which the charge leaves for a band weren't aimed at, and don't count. A move of under 2.5 Å counts only if the ion both loses a metal and gains one. Changing places with an O was hardly searched. A hop may only cross the void that it's in, and leaving that can take several times as much, so the lowest doesn't show how mobile it is. A hop's barrier is r²SCAN's highest saddle over the start, with no zero-point energy or correction for images. Where it has several, those within 0.1 eV of that one were tested too, and some lower ones, as where its prefactor is large. Its rate adds the waiting time over any of them that lengthens the wait by a quarter or more in some method. An untested one may still be the slowest. A rate is along that one way, and counts no time in any minimum but the start. A hop's end may fall further. A single hop may be undone, so these aren't the activation energies of diffusion. Climbing-image nudged elastic bands (NEBs) ran towards the likeliest neighbouring minima. A saddle was sought at each hump, and any that converged was relaxed down both sides, until saddles, or NEBs with no hump, joined the two ends, or a few rounds had run. The lowest hops found are given, with each sort of end in turn. Rates are from harmonic transition-state theory with quantum modes and no thermal expansion, times Skodje and Truhlar's tunnelling factor for a parabolic barrier. A prefactor is one saddle's rate divided by exp(−barrier/kT), so it includes the zero-point energy, which the barrier leaves out. Every method's rate has r²SCAN's prefactor, in which any other mode within 15 cm⁻¹ of zero counts as 15. The modes are the whole cell's, at the lower cutoff. Structures and charges are r²SCAN's. A way that was still unjoined after a few rounds of NEBs was dropped, unless those put it under every joined hop, in which case more were run. In, Ga and Zn count as bonded to O, F or N within 2.65, 2.35 and 2.5 Å, and to Cl within 0.35 more. Two anions are bonded within 2.1 Å, or 2.3 with Cl. A metal's count of O leaves out an added O₂. Its bond to O is broken or made if it passes that length by 0.15 Å on both sides.", "film's_making": "The film is modelled by 8 cubic, periodic and stoichiometric cells of 168 atoms, with no surface and no hydrogen of their own. A learned potential cooled each from a melt, at 270 K/ps from 1,900 to 700 K, at no pressure. r²SCAN relaxed the cells to zero pressure, though a cube keeps a shear stress of about 1 GPa, and aged them: it put a vacancy (neutral, and +2) or a proton at each O, or a hydride beside each metal atom, relaxed, undid that and relaxed again, and kept any form that was over 0.04 eV lower with no O–O or metal–metal bond. A wider search can still find lower ones. A sputtered or ALD film isn't made so, and its structure may differ.", "known_errors": "At 14 sites of seven such defects in two compositions, r²SCAN's search was repeated with about twice the starts and paths. Two, of F and Cl in an O's place, found lower starts and hadn't ended. Of the others' 14 lowest barriers, eight stayed within 0.05 eV, and six fell, by 3 to 23%, so a lower hop is often missed. Converged again in cells four times as large, in r²SCAN at the lower cutoff, 13 barriers moved by 0.06 eV (root mean square; 4% of their mean), and one of them by about 20%. Another, which moves 26 atoms, didn't converge there. At the same structures, 94 r²SCAN barriers, none of them O₂'s, differed in VASP by 0.05 eV (root mean square; 4% of their mean), and the oxide ion's by 9%. Against the RPA at the same structures, 131 barriers of F, Cl, N₂ and the oxide ion differed by 8% in r²SCAN, 4% in HSE06, 5% in DD-PBE0 and 14% in HISS (root mean squares, over their mean of 1.3 eV). These defects' prefactors weren't tested, and nor was the harmonic approximation.", "lab_check": "We know of no measured barrier or rate that is surely this defect's, so these values are unchecked.", "cell": {"atoms": "In24 Ga24 Zn24 O96", "side_Å": 13.01, "film's_density_g/cm³": 5.75}, "site": "cell 3, site 167, an O that was chosen at random, apart from its cell's others", "charges": [{"charge": "−1", "start": {"it_is": "a chloride ion", "its_anions": [{"atom": "Cl", "its_metals_(and_how_many_O_each_has)": "In at 2.53 Å (5 O), In at 2.71 Å (5 O)", "Bader_charge_e": -0.66}]}, "search": "42 relaxations at neighbouring places, 81 NEBs and 26 saddles, some of which may be the same", "hops": [{"hop": "Cl moves to another place", "its_move_Å": 4.38, "its_metals": {"kept": "none", "lost": "In2", "gained": "InGa2Zn"}, "saddles_on_the_way": 7, "film's_change": {"furthest_move": "Cl by 4.38 Å", "move_over_0.5_Å": "1 Cl, 3 In, 12 O, 2 Zn and 1 Ga", "bonds_broken": "6 In–O and 3 Zn–O", "bonds_made": "5 In–O, 1 Ga–O and 3 Zn–O"}, "saddle": {"its_unstable_mode_moves_most": "Cl", "its_anions": [{"atom": "Cl", "its_metals_(and_how_many_O_each_has)": "Ga at 2.65 Å (5 O), Zn at 2.67 Å (4 O), In at 2.72 Å (5 O), Zn at 2.78 Å (4 O)", "Bader_charge_e": -0.71}], "atoms_within_3.5_Å_of_the_moving_Cl_xyz": "Cl 0.00 0.00 0.00; Ga -1.72 -1.49 1.35; Zn 0.41 -0.03 2.64; O -0.14 2.65 -0.43; In 1.97 -0.41 -1.84; Zn -0.74 1.78 -2.01; O 0.11 -2.05 1.89; O -2.10 -2.05 -0.48; O 0.76 -2.23 -1.91; O 0.55 0.68 -2.92; Ga -0.79 2.70 1.27; O 2.97 -1.05 -0.14; O 0.45 2.03 2.42; In 1.68 -2.68 0.56; O -1.44 -0.36 2.90; Ga -1.09 -2.37 -2.04", "imaginary_wavenumber_cm⁻¹": 48}, "end": {"it_is": "a chloride ion", "its_anions": [{"atom": "Cl", "its_metals_(and_how_many_O_each_has)": "Ga at 2.40 Å (4 O), Ga at 2.40 Å (5 O), Zn at 2.69 Å (4 O), In at 2.73 Å (6 O)", "Bader_charge_e": -0.68}]}, "end_over_the_start_eV": {"r²SCAN": 1.98, "HSE06": 2.07, "DD-PBE0": 2.12, "HISS": 2.36, "HSE06, relaxed": 2.06}, "barrier_eV": {"r²SCAN": 2.42, "HSE06": 2.54, "DD-PBE0": 2.6, "HISS": 2.86}, "barrier's_range_across_methods": {"eV": 0.45, "percent_of_their_mean": 17}, "zero-point_change_eV": -0.1, "rates": {"100 °C": {"prefactor_THz": 3000.0, "log10_of_the_rate_per_second": {"r²SCAN": -17.2, "HSE06": -18.9, "DD-PBE0": -19.6, "HISS": -23.2}, "range_in_decades": 6.0}, "250 °C": {"prefactor_THz": 2000.0, "log10_of_the_rate_per_second": {"r²SCAN": -8.0, "HSE06": -9.2, "DD-PBE0": -9.7, "HISS": -12.3}, "range_in_decades": 4.3}, "400 °C": {"prefactor_THz": 1700.0, "log10_of_the_rate_per_second": {"r²SCAN": -2.9, "HSE06": -3.8, "DD-PBE0": -4.2, "HISS": -6.2}, "range_in_decades": 3.3}}, "notes": ["At the saddle, a run in relaxed HSE06 failed.", "Its prefactor is unusually large, as the modes are much softer at the saddle. The harmonic rate may be too high, or another of its saddles may limit it.", "Much of the cell rearranges on the way, so its barrier and prefactor may depend strongly on the cell's size."]}, {"hop": "Cl moves to another place", "its_move_Å": 2.4, "its_metals": {"kept": "none", "lost": "In2", "gained": "In2"}, "saddles_on_the_way": 4, "film's_change": {"furthest_move": "O by 2.61 Å", "move_over_0.5_Å": "7 O, 1 Cl, 2 Ga, 4 Zn and 1 In", "bonds_broken": "4 In–O, 4 Ga–O and 4 Zn–O", "bonds_made": "4 In–O, 3 Ga–O and 4 Zn–O"}, "saddle": {"its_unstable_mode_moves_most": "O", "its_anions": [{"atom": "Cl", "its_metals_(and_how_many_O_each_has)": "Ga at 2.48 Å (4 O), In at 2.55 Å (5 O)", "Bader_charge_e": -0.66}], "moving_O's_metals": "Ga at 1.78 Å (4 O), Zn at 1.82 Å (3 O)", "atoms_within_3.5_Å_of_the_moving_O_xyz": "O 0.00 0.00 0.00; Ga 0.69 -1.45 -0.76; Zn 0.86 0.50 1.53; O 1.47 -0.71 -2.31; O -0.31 1.97 2.03; Ga 1.21 1.21 -2.29; In -1.93 0.64 2.09; O 1.72 -2.32 0.55; O 0.34 2.58 -1.39; O -2.90 1.08 0.33; O -0.41 -2.87 -1.19", "imaginary_wavenumber_cm⁻¹": 112}, "end": {"it_is": "a chloride ion", "its_anions": [{"atom": "Cl", "its_metals_(and_how_many_O_each_has)": "In at 2.45 Å (4 O), In at 2.64 Å (4 O)", "Bader_charge_e": -0.63}]}, "end_over_the_start_eV": {"r²SCAN": 1.38, "HSE06": 1.44, "DD-PBE0": 1.46, "HISS": 1.6, "HSE06, relaxed": 1.42}, "barrier_eV": {"r²SCAN": 2.44, "HSE06": 2.65, "DD-PBE0": 2.71, "HISS": 3.01, "HSE06, relaxed": 2.63}, "barrier's_range_across_methods": {"eV": 0.57, "percent_of_their_mean": 21}, "zero-point_change_eV": -0.09, "rates": {"100 °C": {"prefactor_THz": 1100.0, "log10_of_the_rate_per_second": {"r²SCAN": -17.9, "HSE06": -20.7, "DD-PBE0": -21.6, "HISS": -25.6, "HSE06, relaxed": -20.5}, "range_in_decades": 7.7}, "250 °C": {"prefactor_THz": 810.0, "log10_of_the_rate_per_second": {"r²SCAN": -8.6, "HSE06": -10.6, "DD-PBE0": -11.2, "HISS": -14.1, "HSE06, relaxed": -10.5}, "range_in_decades": 5.5}, "400 °C": {"prefactor_THz": 710.0, "log10_of_the_rate_per_second": {"r²SCAN": -3.4, "HSE06": -5.0, "DD-PBE0": -5.5, "HISS": -7.7, "HSE06, relaxed": -4.9}, "range_in_decades": 4.3}}, "notes": ["Much of the cell rearranges on the way, so its barrier and prefactor may depend strongly on the cell's size."]}], "notes": ["While its hops were searched, it settled 0.24 eV under the first search's lowest form, in r²SCAN, and they start from there."]}], "note_on_the_runs": "A run of rough relaxations has up to four, with the time of all and the steps of the longest.", "run_times": ["rough r²SCAN relaxations of a search, in our DFT code, 12 runs (169 atoms): 289 to 1,526 s each on 4 vCPUs (AMD EPYC, Intel Xeon).", "rough r²SCAN bands, with their saddles and descents, in our DFT code, 81 runs (169 atoms): 159 to 7,431 s each on 4 vCPUs (AMD EPYC, Intel Xeon).", "r²SCAN saddle search and single point, in our DFT code, 2 runs (169 atoms): 310 to 583 s each on 8 vCPUs (AMD EPYC, Intel Xeon).", "single points in HSE06, DD-PBE0, HISS, with the search for lower states, in our DFT code, 4 runs (169 atoms): 41 to 61 s each on one H100.", "r²SCAN relaxation and single point, in our DFT code, 2 runs (169 atoms): 501 s each on 8 vCPUs (Intel Xeon).", "HSE06 relaxation and single point, in our DFT code, 2 runs (169 atoms): 23 to 32 s each on one H100.", "the whole cell's rough r²SCAN force constants, by finite differences, in our DFT code, 4 runs (169 atoms): 189 to 217 s each on one H100.", "HSE06 saddle search and single point, in our DFT code (169 atoms): 32 s on one H100.", "single points in r²SCAN, HSE06, DD-PBE0, HISS, with the search for lower states, in our DFT code, 2 runs (169 atoms): 48 to 56 s each on one H100."]}